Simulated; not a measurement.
{"material": "P4₂/mnm MgH₂(100) on Imma MgB₇(011)", "family": "junctions of semiconductors and insulators", "design": {"substrate": "MgB7", "film": "MgH2", "fit": 1}, "method": "One abrupt interface between two stoichiometric slabs in vacuum, at 0 K, with the film strained to the substrate. Indices are on the axes of each space group's standard setting. Each crystal was relaxed beforehand in r²SCAN+rVV10 in VASP. The learned potential PET-MAD ranked its faces and endings, and with D3 chose the arrangement, and but for magnetic metals and some other magnets set the film's thinning and inner displacements and each slab's far face, which DFT holds as they are. r²SCAN+rVV10 in our DFT code (PAW, 480 eV, dipole correction) relaxed up to 6 Å on each side of the interface, and the same atoms of each slab alone, for up to three pairs of endings. The values are those of the pair with the highest work of separation less the cost of its two cuts, which is the potential's less what the bare slabs gain in DFT. Band edges are those of the unstrained bulk crystals in HSE06, plus any spin–orbit shift from r²SCAN in VASP, lined up by the atoms' potentials in each slab's middle, and followed to the interface along any field there.", "check_against_measurements": {"summary": "The valence offsets were compared with published measurements on 103 pairs, whatever face was measured, and the conduction offsets on 40, many of them derived from measured gaps. They were 0.91 and 0.93 eV off (root mean square). Half of the valence offsets were within 0.38 eV, but 19 missed by over 1 eV, and the worst by 3.9 eV. Sorted afterwards, those with a face that is said to be made neutral by a partly filled plane, or with a warning of a field, did no better than predicting no change, and those with a gap of over 6 eV were about 1.2 eV off. The work and the dipole are unchecked. About a fifth of the library was added after this comparison: most of its magnets, ordered alloys and semimetals, every crystal of over 24 atoms, and those with Pr, Nd or a noble gas.", "properties": {"valence offset": {"bar": "missed, with a mean error in a change of 0.92 eV, against a bar of 0.35 and 1.76 for predicting no change", "least_change_taken_as_resolved": "0.95 eV"}, "conduction offset": {"bar": "missed, with a mean error in a change of 0.70 eV, against a bar of 0.35 and 1.42 for predicting no change", "least_change_taken_as_resolved": "0.95 eV"}}}, "known_limit": "Our DFT code often warns that a k-mesh, which is shifted off Γ, lacks the crystal's symmetry. For 107 bulk crystals with that warning, the HSE06 gaps were within 0.1 eV of VASP's. Its effect on the slabs is untested.", "warnings": ["Only those faces of MgB₇ that have small cells were tried, so it may have one of lower energy.", "Nothing tests how far the two crystals would react in time, or whether this interface could be grown. Other faces, endings or oxygen contents can give very different values."], "caution": "Some of these results are doubtful; see the notes after them.", "substrate": {"formula": "MgB7", "space_group": "Imma", "lattice_lengths_A": [5.954, 10.416, 8.092], "face": "(011)", "cells_in_the_ending": 1, "outer_planes_before_relaxing": "MgB₅, B₄ at 1.1 Å, B at 1.3 Å, B at 2.0 Å", "on_the_relaxed_bare_face": "each element's outermost atom lies at a depth of 0.0 Å for B and 0.2 Å for Mg", "hse06_gap_eV": 2.15, "r2scan_rvv10_gap_without_spin_orbit_coupling_eV": 1.67, "spin_orbit_coupling_included": false, "bare_ionisation_energy_eV": 5.93, "bare_electron_affinity_eV": 3.78}, "film": {"formula": "MgH2", "space_group": "P4_2/mnm", "lattice_lengths_A": [4.468, 4.468, 2.988], "face": "(100)", "cells_in_the_ending": 1, "outer_planes_before_relaxing": "H, Mg at 0.9 Å, H at 1.7 Å, H at 2.2 Å", "on_the_relaxed_bare_face": "each element's outermost atom lies at a depth of 0.0 Å for H and 1.0 Å for Mg", "note": "The lattice lengths are the unstrained crystal's, and the bare levels the strained film's.", "hse06_gap_eV": 4.88, "r2scan_rvv10_gap_without_spin_orbit_coupling_eV": 4.37, "spin_orbit_coupling_included": false, "bare_ionisation_energy_eV": 7.31, "bare_electron_affinity_eV": 2.43}, "fit": "6 cells of MgH₂(100) on 2 of MgB₇(011), with [001] along [100], in 78.5 Å² and 354 atoms; the film is strained by −0.4% and −1.6% in the plane and +1.1% along its normal", "values": {"valence_offset_eV": -2.27, "conduction_offset_eV": 0.46, "work_of_separation_J_per_m2": 2.05, "shortest_distance_across_A": 1.23, "interface_dipole_eV": -0.89, "alignment": "straddling (type I), with the lower conduction edge in MgB₇ and the higher valence edge in MgB₇"}, "standard_errors": {}, "definitions": {"valence_offset_eV": "The film's valence edge less the substrate's.", "conduction_offset_eV": "The film's conduction edge less the substrate's.", "work_of_separation_J_per_m2": "The energy to part the interface into two relaxed slabs, with the film still strained.", "shortest_distance_across_A": "The shortest distance between an atom of the substrate and one of the film.", "interface_dipole_eV": "How far joining raises the film's levels against the substrate's, from where a common vacuum level puts them."}, "search": ["the learned potential PET-MAD, with D3's dispersion, relaxed 32 placings, and has a work of separation of 2.13 J/m² for this one", "MgB₇ ends, before relaxing and in one cell of its face, in MgB₅, B₄ at 1.1 Å, B at 1.3 Å, B at 2.0 Å", "MgH₂ ends, before relaxing and in one cell of its face, in H, Mg at 0.9 Å, H at 1.7 Å, H at 2.2 Å"], "other_endings": [], "bonding": "shortest distance across 1.23 Å (H–B, the film's atom first); contacts within 1.17 times their covalent radii and 0.7 Å of both atoms' shortest: H–B 2.5 per nm² at 1.23 Å, H–Mg 2.5 per nm² at 1.91 Å, Mg–B 10.2 per nm² at 2.29–2.56 Å, Mg–Mg 1.3 per nm² at 3.05 Å", "structure": {"cell_A": [[5.954, 0.0, 0.0], [0.0, 13.19, 0.0], [0.0, 0.0, 51.84]], "symbols": "B B Mg B B B B B B B B B B B B Mg Mg B B B B B B B B B B B B Mg B B B B Mg B B B B B B B B B B B B Mg Mg B B B B B B B B B B B B Mg B B B B Mg B B B B B B B B B B B B Mg Mg B B B B B B B B B B B B Mg B B B B Mg B B B B B B B B B B B B Mg Mg B B B B B B B B B B B B Mg B B B B Mg B B B B B B B B B B B B Mg Mg B B B B B B B B B B B B Mg B B B B Mg B B B B B B B B B B B B Mg Mg B B B B B B B B B B B B Mg B B H Mg H H Mg H H Mg H H Mg H H Mg H H Mg H H Mg H H Mg H H Mg H H Mg H H Mg H H Mg H H Mg H H Mg H H Mg H H Mg H H Mg H H Mg H H Mg H H Mg H H Mg H H Mg H H Mg H H Mg H H Mg H H Mg H H Mg H H Mg H H Mg H H Mg H H Mg H H Mg H H Mg H H Mg H H Mg H H Mg H H Mg H H Mg H H Mg H H Mg H H Mg H H Mg H H Mg H H Mg H H Mg H H Mg H H Mg H H Mg H H Mg H H Mg H H Mg H H Mg H H Mg H H Mg H", "substrate_atoms": 192, "positions_from_the_learned_potential_A": [[3.83, 2.18, 6.67], [2.13, 2.18, 6.68], [3.0, 4.42, 6.82], [1.6, 0.4, 6.72], [4.36, 0.41, 6.72], [5.95, 5.99, 6.96], [0.0, 0.29, 7.25], [2.98, 1.0, 7.6], [0.91, 2.99, 7.65], [5.04, 2.99, 7.65], [0.0, 4.53, 7.89], [5.95, 1.72, 8.47], [1.45, 4.09, 8.93], [4.51, 4.1, 8.93], [2.98, 4.87, 9.06], [4.44, 6.51, 9.02], [1.51, 6.5, 9.02], [2.98, 1.47, 9.36], [4.49, 2.37, 9.32], [1.47, 2.37, 9.32], [0.0, 4.81, 9.74], [0.0, 1.98, 10.31], [5.04, 3.52, 10.58], [0.92, 3.52, 10.58], [2.98, 5.56, 10.66], [5.95, 6.39, 10.62], [0.0, 0.64, 11.4], [4.45, 6.16, 11.52], [1.51, 6.16, 11.52], [2.98, 1.88, 11.57], [2.05, 4.41, 11.67], [3.9, 4.41, 11.67], [0.93, 0.48, 12.94], [5.03, 0.48, 12.94], [0.0, 3.01, 13.04], [1.51, 5.32, 13.09], [4.45, 5.32, 13.09], [2.98, 4.25, 13.21], [0.0, 5.15, 13.95], [2.98, 5.94, 13.96], [3.9, 1.35, 14.05], [2.05, 1.35, 14.05], [2.98, 2.88, 14.28], [2.98, 0.07, 14.9], [4.45, 2.5, 15.29], [1.51, 2.5, 15.29], [0.0, 3.37, 15.33], [1.49, 4.93, 15.5], [4.47, 4.93, 15.5], [2.98, 6.49, 15.67], [1.51, 0.77, 15.71], [4.45, 0.77, 15.71], [2.98, 3.19, 16.1], [2.98, 0.38, 16.72], [2.05, 1.92, 16.95], [3.9, 1.92, 16.95], [0.0, 3.92, 17.04], [2.98, 4.71, 17.05], [0.0, 5.6, 17.79], [1.47, 4.53, 17.91], [4.48, 4.53, 17.91], [0.0, 0.25, 17.96], [5.03, 2.78, 18.06], [0.93, 2.78, 18.06], [0.93, 5.45, 19.33], [5.03, 5.45, 19.33], [2.98, 1.38, 19.43], [4.48, 3.69, 19.48], [1.47, 3.69, 19.48], [0.0, 2.62, 19.6], [2.97, 3.5, 20.36], [5.95, 4.31, 20.35], [3.9, 6.33, 20.44], [2.05, 6.33, 20.44], [0.0, 1.27, 20.65], [2.97, 5.05, 21.3], [1.46, 0.88, 21.65], [4.5, 0.88, 21.65], [2.98, 1.72, 21.68], [4.46, 3.32, 21.91], [1.5, 3.33, 21.92], [5.95, 4.89, 22.04], [1.5, 5.75, 22.12], [4.43, 5.75, 22.11], [0.01, 1.57, 22.46], [2.96, 5.34, 23.15], [5.07, 0.31, 23.3], [0.91, 0.29, 23.3], [2.97, 2.19, 23.44], [5.95, 3.09, 23.49], [2.97, 3.86, 24.12], [4.38, 2.92, 24.23], [1.56, 2.91, 24.24], [5.73, 5.29, 24.27], [1.89, 1.15, 24.45], [4.07, 1.19, 24.45], [0.85, 8.77, 6.67], [5.11, 8.77, 6.68], [0.02, 11.01, 6.82], [4.58, 7.0, 6.72], [1.38, 7.01, 6.72], [2.98, 12.58, 6.96], [2.98, 6.88, 7.25], [0.0, 7.6, 7.6], [3.89, 9.58, 7.65], [2.07, 9.58, 7.65], [2.98, 11.12, 7.89], [2.98, 8.31, 8.47], [4.43, 10.69, 8.93], [1.53, 10.69, 8.93], [0.0, 11.46, 9.06], [1.46, 13.1, 9.02], [4.49, 13.1, 9.02], [0.0, 8.07, 9.36], [1.51, 8.96, 9.32], [4.44, 8.96, 9.32], [2.98, 11.4, 9.74], [2.98, 8.57, 10.31], [2.06, 10.12, 10.58], [3.9, 10.12, 10.58], [5.95, 12.15, 10.66], [2.98, 12.98, 10.62], [2.98, 7.23, 11.4], [1.47, 12.76, 11.52], [4.48, 12.76, 11.52], [0.0, 8.47, 11.57], [5.03, 11.0, 11.67], [0.93, 11.0, 11.67], [3.9, 7.08, 12.94], [2.05, 7.08, 12.94], [2.98, 9.61, 13.04], [4.48, 11.92, 13.09], [1.47, 11.92, 13.09], [0.0, 10.85, 13.21], [2.98, 11.74, 13.95], [0.0, 12.53, 13.96], [0.93, 7.94, 14.05], [5.03, 7.94, 14.05], [0.0, 9.47, 14.28], [0.0, 6.67, 14.9], [1.47, 9.09, 15.29], [4.48, 9.09, 15.29], [2.98, 9.96, 15.33], [4.47, 11.52, 15.5], [1.49, 11.52, 15.5], [0.0, 13.08, 15.67], [4.48, 7.36, 15.71], [1.47, 7.36, 15.71], [0.0, 9.78, 16.1], [0.0, 6.98, 16.72], [5.03, 8.51, 16.95], [0.93, 8.51, 16.95], [2.98, 10.51, 17.04], [0.0, 11.3, 17.05], [2.98, 12.2, 17.79], [4.45, 11.13, 17.91], [1.51, 11.13, 17.91], [2.98, 6.84, 17.96], [2.05, 9.37, 18.06], [3.9, 9.37, 18.06], [3.9, 12.04, 19.33], [2.05, 12.04, 19.33], [0.0, 7.98, 19.43], [1.51, 10.29, 19.48], [4.45, 10.29, 19.48], [2.98, 9.22, 19.6], [5.95, 10.08, 20.35], [2.98, 10.9, 20.34], [0.92, 12.92, 20.41], [5.03, 12.92, 20.41], [2.97, 7.87, 20.68], [0.0, 11.64, 21.26], [4.44, 7.49, 21.67], [1.51, 7.49, 21.68], [5.95, 8.37, 21.66], [1.49, 9.92, 21.91], [4.45, 9.92, 21.91], [2.97, 11.49, 22.01], [4.5, 12.35, 22.06], [1.46, 12.34, 22.07], [2.97, 8.16, 22.51], [5.95, 11.95, 23.1], [2.04, 6.91, 23.35], [3.89, 6.92, 23.35], [5.94, 8.9, 23.37], [2.96, 9.73, 23.58], [5.94, 10.51, 24.08], [1.37, 9.54, 24.29], [4.55, 9.54, 24.3], [3.13, 12.3, 24.05], [5.08, 7.75, 24.35], [0.85, 7.73, 24.34], [4.31, 11.46, 45.17], [2.82, 10.89, 44.21], [4.3, 1.0, 43.39], [2.81, 12.03, 42.71], [4.3, 12.98, 41.92], [2.81, 0.68, 41.07], [4.3, 11.67, 40.51], [2.81, 10.78, 39.67], [4.3, 1.1, 38.81], [2.81, 12.09, 38.27], [4.3, 12.98, 37.42], [2.81, 0.67, 36.56], [4.3, 11.67, 36.02], [2.81, 10.78, 35.16], [4.3, 1.1, 34.3], [2.81, 12.09, 33.75], [4.3, 12.98, 32.9], [2.81, 0.67, 32.04], [4.3, 11.67, 31.5], [2.81, 10.79, 30.65], [4.33, 1.09, 29.81], [2.85, 12.05, 29.11], [4.28, 13.15, 28.36], [2.83, 0.82, 27.53], [3.94, 11.73, 26.28], [2.68, 10.33, 26.12], [4.04, 0.82, 25.61], [4.31, 2.67, 45.17], [2.82, 2.09, 44.21], [4.3, 5.4, 43.39], [2.81, 3.23, 42.71], [4.3, 4.19, 41.92], [2.81, 5.07, 41.07], [4.3, 2.88, 40.51], [2.81, 1.99, 39.67], [4.3, 5.5, 38.81], [2.81, 3.29, 38.27], [4.3, 4.18, 37.42], [2.81, 5.07, 36.56], [4.3, 2.87, 36.02], [2.81, 1.99, 35.16], [4.3, 5.5, 34.3], [2.81, 3.29, 33.75], [4.3, 4.18, 32.9], [2.81, 5.07, 32.04], [4.3, 2.87, 31.5], [2.81, 1.97, 30.68], [4.25, 5.52, 29.83], [2.83, 3.25, 29.29], [4.34, 4.17, 28.53], [2.82, 4.77, 27.43], [4.52, 2.82, 27.17], [2.9, 2.62, 26.27], [4.57, 5.43, 25.76], [4.31, 7.06, 45.17], [2.82, 6.49, 44.21], [4.3, 9.8, 43.39], [2.81, 7.63, 42.71], [4.3, 8.58, 41.92], [2.81, 9.47, 41.07], [4.3, 7.27, 40.51], [2.81, 6.38, 39.67], [4.3, 9.9, 38.81], [2.81, 7.69, 38.27], [4.3, 8.58, 37.42], [2.81, 9.46, 36.56], [4.3, 7.27, 36.02], [2.81, 6.38, 35.16], [4.3, 9.9, 34.3], [2.81, 7.69, 33.75], [4.3, 8.58, 32.9], [2.81, 9.46, 32.04], [4.3, 7.27, 31.5], [2.81, 6.39, 30.73], [4.32, 9.92, 29.78], [2.8, 7.78, 29.43], [4.27, 8.53, 28.54], [2.82, 9.42, 27.63], [4.11, 7.26, 27.17], [2.79, 6.02, 25.97], [4.58, 8.53, 25.3], [1.33, 11.46, 45.17], [5.8, 10.89, 44.21], [1.33, 1.0, 43.39], [5.79, 12.03, 42.71], [1.32, 12.98, 41.92], [5.79, 0.68, 41.07], [1.32, 11.67, 40.51], [5.79, 10.78, 39.67], [1.33, 1.1, 38.81], [5.79, 12.09, 38.27], [1.32, 12.98, 37.42], [5.79, 0.67, 36.56], [1.32, 11.67, 36.02], [5.79, 10.78, 35.16], [1.33, 1.1, 34.3], [5.79, 12.09, 33.75], [1.32, 12.98, 32.9], [5.79, 0.67, 32.04], [1.32, 11.67, 31.5], [5.78, 10.81, 30.66], [1.29, 1.05, 29.76], [5.74, 12.02, 28.99], [1.35, 13.02, 28.29], [5.8, 0.51, 27.21], [1.39, 11.61, 26.82], [5.7, 10.9, 26.3], [1.9, 0.76, 25.61], [1.33, 2.67, 45.17], [5.8, 2.09, 44.21], [1.33, 5.4, 43.39], [5.79, 3.23, 42.71], [1.32, 4.19, 41.92], [5.79, 5.07, 41.07], [1.32, 2.88, 40.51], [5.79, 1.99, 39.67], [1.33, 5.5, 38.81], [5.79, 3.29, 38.27], [1.32, 4.18, 37.42], [5.79, 5.07, 36.56], [1.32, 2.87, 36.02], [5.79, 1.99, 35.16], [1.33, 5.5, 34.3], [5.79, 3.29, 33.75], [1.32, 4.18, 32.9], [5.79, 5.07, 32.04], [1.32, 2.87, 31.5], [5.8, 1.99, 30.71], [1.38, 5.51, 29.84], [5.8, 3.3, 29.38], [1.32, 4.16, 28.53], [5.8, 5.15, 27.89], [1.24, 2.8, 27.16], [5.9, 2.09, 25.94], [1.01, 5.37, 25.72], [1.33, 7.06, 45.17], [5.8, 6.49, 44.21], [1.33, 9.8, 43.39], [5.79, 7.63, 42.71], [1.32, 8.58, 41.92], [5.79, 9.47, 41.07], [1.32, 7.27, 40.51], [5.79, 6.38, 39.67], [1.33, 9.9, 38.81], [5.79, 7.69, 38.27], [1.32, 8.58, 37.42], [5.79, 9.46, 36.56], [1.32, 7.27, 36.02], [5.79, 6.38, 35.16], [1.33, 9.9, 34.3], [5.79, 7.69, 33.75], [1.32, 8.58, 32.9], [5.79, 9.46, 32.04], [1.32, 7.27, 31.5], [5.79, 6.35, 30.68], [1.3, 9.96, 29.75], [5.79, 7.65, 29.25], [1.34, 8.54, 28.54], [5.75, 9.42, 27.47], [1.5, 7.23, 27.19], [5.78, 6.55, 26.67], [1.33, 8.53, 25.3]], "relaxed_positions_A": [[3.83, 2.18, 6.67], [2.13, 2.18, 6.68], [3.0, 4.42, 6.82], [1.6, 0.4, 6.72], [4.36, 0.41, 6.72], [5.95, 5.99, 6.96], [0.0, 0.29, 7.25], [2.98, 1.0, 7.6], [0.91, 2.99, 7.65], [5.04, 2.99, 7.65], [0.0, 4.53, 7.89], [5.95, 1.72, 8.47], [1.45, 4.09, 8.93], [4.51, 4.1, 8.93], [2.98, 4.87, 9.06], [4.44, 6.51, 9.02], [1.51, 6.5, 9.02], [2.98, 1.47, 9.36], [4.49, 2.37, 9.32], [1.47, 2.37, 9.32], [0.0, 4.81, 9.74], [0.0, 1.98, 10.31], [5.04, 3.52, 10.58], [0.92, 3.52, 10.58], [2.98, 5.56, 10.66], [5.95, 6.39, 10.62], [0.0, 0.64, 11.4], [4.45, 6.16, 11.52], [1.51, 6.16, 11.52], [2.98, 1.88, 11.57], [2.05, 4.41, 11.67], [3.9, 4.41, 11.67], [0.93, 0.48, 12.94], [5.03, 0.48, 12.94], [0.0, 3.01, 13.04], [1.51, 5.32, 13.09], [4.45, 5.32, 13.09], [2.98, 4.25, 13.21], [0.0, 5.15, 13.95], [2.98, 5.94, 13.96], [3.9, 1.35, 14.05], [2.05, 1.35, 14.05], [2.98, 2.88, 14.28], [2.98, 0.07, 14.9], [4.45, 2.5, 15.29], [1.51, 2.5, 15.29], [0.0, 3.37, 15.33], [1.49, 4.93, 15.5], [4.47, 4.93, 15.5], [2.98, 6.49, 15.67], [1.51, 0.77, 15.71], [4.45, 0.77, 15.71], [2.98, 3.19, 16.1], [2.98, 0.38, 16.72], [2.05, 1.92, 16.95], [3.9, 1.92, 16.95], [0.0, 3.92, 17.04], [2.98, 4.71, 17.05], [0.0, 5.6, 17.79], [1.47, 4.53, 17.91], [4.48, 4.53, 17.91], [0.0, 0.25, 17.96], [5.03, 2.78, 18.06], [0.93, 2.78, 18.06], [0.93, 5.45, 19.33], [5.03, 5.45, 19.33], [2.98, 1.38, 19.43], [4.48, 3.69, 19.48], [1.47, 3.69, 19.48], [0.0, 2.62, 19.6], [2.98, 3.53, 20.35], [5.95, 4.31, 20.36], [3.9, 6.32, 20.45], [2.05, 6.32, 20.46], [0.0, 1.25, 20.64], [2.97, 5.06, 21.32], [1.46, 0.87, 21.64], [4.5, 0.87, 21.65], [2.98, 1.69, 21.73], [4.46, 3.29, 21.92], [1.52, 3.32, 21.95], [5.95, 4.87, 22.07], [1.49, 5.74, 22.14], [4.44, 5.75, 22.11], [0.01, 1.56, 22.45], [2.97, 5.35, 23.15], [5.07, 0.3, 23.3], [0.89, 0.3, 23.3], [2.98, 2.17, 23.49], [5.97, 3.06, 23.47], [3.0, 3.83, 24.19], [4.41, 2.86, 24.27], [1.56, 2.89, 24.28], [5.31, 5.08, 24.34], [1.84, 1.13, 24.51], [4.12, 1.13, 24.52], [0.85, 8.77, 6.67], [5.11, 8.77, 6.68], [0.02, 11.01, 6.82], [4.58, 7.0, 6.72], [1.38, 7.01, 6.72], [2.98, 12.58, 6.96], [2.98, 6.88, 7.25], [0.0, 7.6, 7.6], [3.89, 9.58, 7.65], [2.07, 9.58, 7.65], [2.98, 11.12, 7.89], [2.98, 8.31, 8.47], [4.43, 10.69, 8.93], [1.53, 10.69, 8.93], [0.0, 11.46, 9.06], [1.46, 13.1, 9.02], [4.49, 13.1, 9.02], [0.0, 8.07, 9.36], [1.51, 8.96, 9.32], [4.44, 8.96, 9.32], [2.98, 11.4, 9.74], [2.98, 8.57, 10.31], [2.06, 10.12, 10.58], [3.9, 10.12, 10.58], [5.95, 12.15, 10.66], [2.98, 12.98, 10.62], [2.98, 7.23, 11.4], [1.47, 12.76, 11.52], [4.48, 12.76, 11.52], [0.0, 8.47, 11.57], [5.03, 11.0, 11.67], [0.93, 11.0, 11.67], [3.9, 7.08, 12.94], [2.05, 7.08, 12.94], [2.98, 9.61, 13.04], [4.48, 11.92, 13.09], [1.47, 11.92, 13.09], [0.0, 10.85, 13.21], [2.98, 11.74, 13.95], [0.0, 12.53, 13.96], [0.93, 7.94, 14.05], [5.03, 7.94, 14.05], [0.0, 9.47, 14.28], [0.0, 6.67, 14.9], [1.47, 9.09, 15.29], [4.48, 9.09, 15.29], [2.98, 9.96, 15.33], [4.47, 11.52, 15.5], [1.49, 11.52, 15.5], [0.0, 13.08, 15.67], [4.48, 7.36, 15.71], [1.47, 7.36, 15.71], [0.0, 9.78, 16.1], [0.0, 6.98, 16.72], [5.03, 8.51, 16.95], [0.93, 8.51, 16.95], [2.98, 10.51, 17.04], [0.0, 11.3, 17.05], [2.98, 12.2, 17.79], [4.45, 11.13, 17.91], [1.51, 11.13, 17.91], [2.98, 6.84, 17.96], [2.05, 9.37, 18.06], [3.9, 9.37, 18.06], [3.9, 12.04, 19.33], [2.05, 12.04, 19.33], [0.0, 7.98, 19.43], [1.51, 10.29, 19.48], [4.45, 10.29, 19.48], [2.98, 9.22, 19.6], [5.96, 10.1, 20.35], [2.98, 10.88, 20.33], [0.92, 12.91, 20.41], [5.03, 12.91, 20.41], [2.97, 7.86, 20.69], [0.0, 11.62, 21.28], [4.44, 7.49, 21.68], [1.5, 7.48, 21.7], [5.95, 8.36, 21.71], [1.5, 9.91, 21.92], [4.45, 9.91, 21.92], [2.98, 11.5, 21.98], [4.51, 12.34, 22.06], [1.45, 12.34, 22.06], [2.98, 8.16, 22.53], [5.96, 11.95, 23.11], [2.06, 6.9, 23.38], [3.9, 6.92, 23.34], [5.95, 8.91, 23.42], [2.97, 9.71, 23.63], [5.95, 10.52, 24.13], [1.38, 9.53, 24.35], [4.56, 9.53, 24.36], [2.99, 12.39, 23.93], [5.09, 7.72, 24.36], [0.85, 7.72, 24.38], [4.33, 11.44, 45.31], [2.85, 10.87, 44.35], [4.33, 0.98, 43.54], [2.84, 12.01, 42.86], [4.33, 12.96, 42.07], [2.84, 0.66, 41.21], [4.33, 11.65, 40.66], [2.84, 10.76, 39.82], [4.33, 1.08, 38.96], [2.84, 12.07, 38.42], [4.33, 12.96, 37.57], [2.84, 0.65, 36.7], [4.33, 11.65, 36.16], [2.84, 10.76, 35.3], [4.33, 1.08, 34.44], [2.84, 12.07, 33.9], [4.33, 12.96, 33.05], [2.84, 0.65, 32.19], [4.33, 11.65, 31.65], [2.84, 10.79, 30.76], [4.36, 1.06, 29.9], [2.87, 12.06, 29.27], [4.34, 13.05, 28.38], [2.89, 0.77, 27.59], [4.19, 11.58, 26.8], [2.88, 10.28, 26.12], [4.06, 0.67, 25.66], [4.33, 2.65, 45.31], [2.85, 2.07, 44.35], [4.33, 5.38, 43.54], [2.84, 3.21, 42.86], [4.33, 4.17, 42.07], [2.84, 5.05, 41.21], [4.33, 2.86, 40.66], [2.84, 1.97, 39.82], [4.33, 5.48, 38.96], [2.84, 3.27, 38.42], [4.33, 4.16, 37.57], [2.84, 5.05, 36.7], [4.33, 2.85, 36.16], [2.84, 1.97, 35.3], [4.33, 5.48, 34.44], [2.84, 3.27, 33.9], [4.33, 4.16, 33.05], [2.84, 5.05, 32.19], [4.33, 2.85, 31.65], [2.84, 1.95, 30.78], [4.28, 5.5, 29.95], [2.82, 3.27, 29.44], [4.3, 4.15, 28.59], [2.74, 4.71, 27.48], [4.5, 2.77, 27.28], [2.92, 2.5, 26.29], [4.29, 5.61, 25.86], [4.33, 7.04, 45.31], [2.85, 6.47, 44.35], [4.33, 9.78, 43.54], [2.84, 7.61, 42.86], [4.33, 8.56, 42.07], [2.84, 9.45, 41.21], [4.33, 7.25, 40.66], [2.84, 6.36, 39.82], [4.33, 9.88, 38.96], [2.84, 7.67, 38.42], [4.33, 8.56, 37.57], [2.84, 9.44, 36.7], [4.33, 7.25, 36.16], [2.84, 6.36, 35.3], [4.33, 9.88, 34.44], [2.84, 7.67, 33.9], [4.33, 8.56, 33.05], [2.84, 9.44, 32.19], [4.33, 7.25, 31.65], [2.83, 6.37, 30.83], [4.34, 9.93, 29.93], [2.85, 7.77, 29.54], [4.35, 8.56, 28.67], [2.85, 9.38, 27.68], [4.25, 7.37, 27.36], [2.46, 5.63, 25.73], [4.62, 8.57, 25.33], [1.36, 11.44, 45.31], [5.82, 10.87, 44.35], [1.35, 0.98, 43.54], [5.82, 12.01, 42.86], [1.35, 12.96, 42.07], [5.82, 0.66, 41.21], [1.35, 11.65, 40.66], [5.82, 10.76, 39.82], [1.35, 1.08, 38.96], [5.82, 12.07, 38.42], [1.35, 12.96, 37.57], [5.82, 0.65, 36.7], [1.35, 11.65, 36.16], [5.82, 10.76, 35.3], [1.35, 1.08, 34.44], [5.82, 12.07, 33.9], [1.35, 12.96, 33.05], [5.82, 0.65, 32.19], [1.35, 11.65, 31.65], [5.83, 10.79, 30.76], [1.33, 1.06, 29.89], [5.84, 12.02, 29.18], [1.42, 13.03, 28.37], [5.87, 0.5, 27.32], [1.57, 11.59, 26.88], [5.87, 10.85, 26.4], [1.88, 0.67, 25.65], [1.36, 2.65, 45.31], [5.82, 2.07, 44.35], [1.35, 5.38, 43.54], [5.82, 3.21, 42.86], [1.35, 4.17, 42.07], [5.82, 5.05, 41.21], [1.35, 2.86, 40.66], [5.82, 1.97, 39.82], [1.35, 5.48, 38.96], [5.82, 3.27, 38.42], [1.35, 4.16, 37.57], [5.82, 5.05, 36.7], [1.35, 2.85, 36.16], [5.82, 1.97, 35.3], [1.35, 5.48, 34.44], [5.82, 3.27, 33.9], [1.35, 4.16, 33.05], [5.82, 5.05, 32.19], [1.35, 2.85, 31.65], [5.82, 1.96, 30.8], [1.38, 5.49, 29.94], [5.78, 3.31, 29.51], [1.28, 4.11, 28.59], [5.76, 5.12, 27.97], [1.24, 2.72, 27.27], [5.91, 2.1, 25.97], [0.66, 5.21, 25.72], [1.36, 7.04, 45.31], [5.82, 6.47, 44.35], [1.35, 9.78, 43.54], [5.82, 7.61, 42.86], [1.35, 8.56, 42.07], [5.82, 9.45, 41.21], [1.35, 7.25, 40.66], [5.82, 6.36, 39.82], [1.35, 9.88, 38.96], [5.82, 7.67, 38.42], [1.35, 8.56, 37.57], [5.82, 9.44, 36.7], [1.35, 7.25, 36.16], [5.82, 6.36, 35.3], [1.35, 9.88, 34.44], [5.82, 7.67, 33.9], [1.35, 8.56, 33.05], [5.82, 9.44, 32.19], [1.35, 7.25, 31.65], [5.82, 6.33, 30.79], [1.36, 9.9, 29.9], [5.86, 7.71, 29.47], [1.39, 8.48, 28.58], [5.87, 9.44, 27.66], [1.45, 7.13, 27.2], [5.68, 6.53, 26.7], [1.31, 8.6, 25.34]], "largest_force_eV_per_A": 0.064}, "notes_on_the_results": {"warnings": ["The slab of MgB₇ carries a field, by which its levels are put 0.15 eV lower at the interface than in its middle. The values are less sure for that.", "Alone, the slab of MgB₇ has states deep in its gap, as a face that isn't fully reconstructed does. Its bare levels, the dipole and the work may therefore be far from a real surface's, and so may the line-up where the crystals hardly bond.", "The joined cell has next to no gap in r²SCAN, so the offsets depend on how the states there are filled.", "The joined cell has rearranged, moving an atom of H in MgH₂ by 1.3 Å, and another search could end elsewhere."]}, "run_times": ["structure search with the learned potential PET-MAD and D3 (354 atoms): 974 s on 16 vCPUs (AMD EPYC).", "r²SCAN+rVV10 potentials and edges of a bulk crystal in our DFT code, 2 runs (6 to 32 atoms): 4 to 11 s each on 16 vCPUs (AMD EPYC, Intel Xeon).", "HSE06 band edges of a bulk crystal in our DFT code, 2 runs (6 to 32 atoms): 4 to 22 s each on 16 vCPUs (AMD EPYC, Intel Xeon).", "r²SCAN+rVV10 relaxation of a slab in our DFT code, 3 runs (162 to 354 atoms): 105 to 2,035 s each on 16 vCPUs (Intel Xeon).", "r²SCAN+rVV10 single point of a slab in our DFT code, 3 runs (162 to 354 atoms): 65 to 266 s each on 16 vCPUs (Intel Xeon)."]}